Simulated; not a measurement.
{"reaction": "MoH2Cp2 + SiH2I2 → MoHCp2I + SiH3I", "what": "Exchange of ligands in the gas: H on Mo changes places with I on the Si of SiH2I2.", "abbreviations": {"Cp": "cyclopentadienyl, C5H5"}, "about": "One reaction of two uncharged molecules in the gas. The first is a precursor for atomic layer or chemical vapour deposition, a fragment of one or the product of its earlier exchanges, and the other a co-reactant, etchant, by-product or radical that it may meet. Such reactions run where doses overlap, and are only analogues of those on a surface. The reaction was listed by rule, so the same pair may react faster in another way, and its molecules may never have been made. Each is taken as a monomer, though some, such as BH3 and many of Al's, dimerise. Formulas show which atoms are joined, and no multiple bonds.", "method": {"program": "PySCF 2.15.1, in Gaussian basis sets with density fitting. Elements beyond Kr have scalar-relativistic core potentials, and lighter ones no relativity.", "search": "The learned potential OrbMol-v2 searched each molecule's shapes, conformers and spins. It sought the path from random guesses with the bonds half made, and by drawing the free molecules together, and followed each saddle down on both sides. Isomers of one complex are taken to interconvert freely.", "structures": "The lowest few forms of each molecule and the lowest path's saddles were relaxed in ωB97X-D3(BJ), in def2-TZVP with def2-SVP on C and H. So were that path's intermediates, and the reactants' complex and the deepest one where the potential binds them by over 34 kJ/mol, in one whole spin. That functional also gave the harmonic vibrations (by finite differences), the dipoles, the Mayer bond orders and the Hirshfeld charges, whose free atoms are spherical, spin-restricted Hartree–Fock ones.", "energies": "Single points on those structures in def2-TZVPD, with no counterpoise correction. ωB97M-V is the main method, and each molecule has the spin that is lowest in it. Open shells are unrestricted, and so is a singlet saddle, pair's complex or molecule with a partly filled d shell, where ωB97X-D3(BJ) finds that lower. Those states were tested for stability only in that functional, from which the others start. The d⁰ molecules of Cr, Ru and Os were tested too, unless a doubt says otherwise, but are taken as open shells only where all four functionals prefer that by 8 kJ/mol or more, since exact exchange favours it. Other singlet molecules are restricted and untested. r²SCAN has no exact exchange, and usually puts barriers too low. Spin–orbit coupling is left out, but for the levels of free O, OH and halogen atoms, which are from separate first-order PBE0 runs in our DFT code.", "thermal_terms": "Ideal gases at 1 bar, of rigid rotors with unscaled harmonic vibrations, each in one conformer. The entropy of modes under about 100 cm⁻¹ is damped by Grimme's formula. All the methods share these terms.", "rates": "Transition-state theory from the free reactants over each saddle, with Eckart's tunnelling. That is in series with their meeting, as hard spheres 5 Å across, and with the products' parting, by detailed balance with such a meeting (or for a single product, with its falling apart at kT/h). They're forward rates, in the limit of high pressure, with any complex in a steady state. An error of 10 kJ/mol changes one eightfold at 300 °C. The shared entropies' error can be tenfold too, and isn't in the spread."}, "known_errors": ["Against measurements on small molecules, ωB97M-V missed three of our five marks. Its reaction enthalpies are off by 7 kJ/mol on average (8%) in 27 cases with no transition metal, which passed, and by 20 (24%) in 14 with one, which missed. Its 16 rates of abstraction are off threefold on average, which passed. Its 12 other rates are off twentyfold, and their changes between like cases by 106%, which missed. The worst are its only two of transition metals: Ti(NMe2)4 with NH3 is ten million times too slow, for no known reason, and Fe(CO)4 with H2, which changes spin, 20,000 times too fast. Its 20 activation energies are off by 7 kJ/mol (42%), which missed. In that order CCSD(T), which lacks that Ti case, is off by 6%, 16%, elevenfold, eightfold and 21%. Four more cases have no calculated rate. Nearly all the rates are of silanes and germanes, and none is of Mo, W, Ru, Rh or Ir, nor of an exchange between centres, a silylation, an addition to an oxo or a transfer of O.", "In 47 random cases with a rate, most of them small, a separate search from other random starts gave one over ten times higher in 1 (2%), by 300,000 times, and over ten times lower in 2.", "DFT refines only the potential's lowest saddle for a stage, unless that fails. "], "molecules": {"MoH2Cp2": {"spin": "singlet", "reacting_bonds": ["Mo–H 1.67 Å, order 0.84"], "charges_e": ["Mo +0.35"], "dipole_D": 1.38, "symmetry_number": 2}, "SiH2I2": {"spin": "singlet", "reacting_bonds": ["Si–I 2.41 Å, order 1.18"], "charges_e": ["Si +0.24"], "dipole_D": 0.84, "symmetry_number": 2}, "MoHCp2I": {"spin": "singlet", "reacting_bonds": ["Mo–I 2.78 Å, order 0.86"], "charges_e": ["Mo +0.39"], "dipole_D": 5.73, "symmetry_number": 1}, "SiH3I": {"spin": "singlet", "reacting_bonds": ["Si–H 1.48 Å, order 0.95"], "charges_e": ["Si +0.28"], "dipole_D": 1.18, "symmetry_number": 3}}, "reaction_enthalpy_at_298_K_kJ_mol": {"ωB97M-V": -11.5, "PW6B95-D3(BJ)": -15.9, "PBE0-D3(BJ)": -9.5, "r²SCAN-D4": -5.4, "range": "10.5 kJ/mol, 99% of their mean size", "signs": "agree"}, "of_which_zero_point_kJ_mol": 1.6, "reaction_entropy_at_298_K_J_mol_K": -3.2, "ωB97M-V_reaction_free_energy_at_1_bar_kJ_mol": {"100 °C": -10.1, "200 °C": -9.5, "300 °C": -8.9, "400 °C": -8.2}, "paths": [{"whole_spin": "singlet", "tries": 208, "path": "The lowest found. A lower one may exist.", "stages": [{"saddle_between": "the reactants' complex and the products' complex, by descents in DFT", "imaginary_mode_cm-1": "259i", "enthalpy_over_the_free_reactants_at_298_K_kJ_mol": {"ωB97M-V": 91.7, "PW6B95-D3(BJ)": 76.7, "PBE0-D3(BJ)": 83.2, "r²SCAN-D4": 89.7, "range": "15.0 kJ/mol, 18% of their mean size", "signs": "agree"}, "of_which_zero_point_kJ_mol": 3.1, "entropy_at_298_K_J_mol_K": -165.3, "parting": ["Mo–H 2.21 Å, order 0.19", "Si–I 2.94 Å, order 0.46"], "forming": ["Mo–I 3.48 Å, order 0.30", "Si–H 1.48 Å, order 0.75"], "other_bonds_between_the_two": ["Mo–Si 3.55 Å, order 0.12"], "charge_on_the_first_reactants_atoms_e": 0.53, "structure_Å": "Mo 0.00 0.00 0.00; C 2.19 -0.67 0.08; H 2.47 -1.68 0.37; C 2.08 0.44 0.95; H 2.21 0.39 2.03; C 1.66 1.58 0.22; H 1.49 2.57 0.64; C 1.49 1.19 -1.14; H 1.23 1.85 -1.97; C 1.84 -0.20 -1.23; H 1.89 -0.79 -2.15; C -2.06 -1.04 0.23; H -2.45 -1.25 1.23; C -1.18 -1.90 -0.47; H -0.85 -2.88 -0.14; C -0.81 -1.21 -1.67; H -0.20 -1.62 -2.47; C -1.45 0.07 -1.68; H -1.42 0.82 -2.48; C -2.25 0.16 -0.49; H -2.88 1.00 -0.20; H -0.60 1.51 0.26; H -0.73 0.73 1.95; I -0.98 3.34 3.41; Si -0.47 0.87 3.41; H -1.51 0.35 4.30; H 0.92 0.91 3.86; I 0.19 -1.95 2.87"}]}], "rates": {"°C": [100, 200, 300, 400], "log10_rate_constant_cm3_per_molecule_and_s": {"ωB97M-V": [-28.0, -25.3, -23.5, -22.2], "PW6B95-D3(BJ)": [-25.9, -23.7, -22.2, -21.1], "PBE0-D3(BJ)": [-26.8, -24.4, -22.7, -21.6], "r²SCAN-D4": [-27.8, -25.1, -23.3, -22.1], "range": [2.1, 1.6, 1.3, 1.1]}, "ωB97M-V_log10_chance_per_collision": [-18.3, -15.6, -13.9, -12.7], "ωB97M-V_limited_at_300_°C_by": "a saddle", "ωB97M-V_tunnelling_factor_at_the_highest_saddle": [1.0, 1.0, 1.0, 1.0]}, "doubts": ["Some of these results are doubtful; see the notes after them."], "notes_on_the_results": {"doubts": ["On the potential the singlet saddle's descent towards the reactants stops in a strained form, about 39 kJ/mol over them. The way between the two wasn't sought, so the barrier may be higher."]}, "run_times": ["search over shapes, conformers and spins, with the learned potential OrbMol-v2, 4 runs (5 to 23 atoms): 13 to 231 s each on 4 vCPUs (AMD EPYC, Intel Xeon).", "ωB97X-D3(BJ) relaxations and vibrations, and single points in four functionals, in PySCF, 2 runs (23 atoms): 2,501 to 6,690 s each on 8 vCPUs (AMD EPYC).", "ωB97X-D3(BJ) relaxations and vibrations, and single points in four functionals, in PySCF, 2 runs (5 atoms): 50 to 118 s each on 4 vCPUs (AMD EPYC).", "search for a reaction's path, with the learned potential OrbMol-v2, 2 runs (28 atoms): 1,401 to 1,815 s each on 16 vCPUs (AMD EPYC).", "ωB97X-D3(BJ) saddle search and vibrations, and single points in four functionals, in PySCF (28 atoms): 10,406 s on 16 vCPUs (AMD EPYC)."]}